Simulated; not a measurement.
{"material": "P6₃/mmc MgMoN₂(10-12) on C2/m Al₂O₃(100)", "family": "junctions of semiconductors and insulators", "design": {"substrate": "Al2O3 C2/m", "film": "MgMoN2", "fit": 1}, "method": "One abrupt interface between two stoichiometric slabs in vacuum, at 0 K, with the film strained to the substrate. Indices are on the axes of each space group's standard setting. Each crystal was relaxed beforehand in r²SCAN+rVV10 in VASP. The learned potential PET-MAD ranked its faces and endings, and with D3 chose the arrangement, and but for magnetic metals and some other magnets set the film's thinning and inner displacements and each slab's far face, which DFT holds as they are. r²SCAN+rVV10 in our DFT code (PAW, 480 eV, dipole correction) relaxed up to 6 Å on each side of the interface, and the same atoms of each slab alone, for up to three pairs of endings. The values are those of the pair with the highest work of separation less the cost of its two cuts, which is the potential's less what the bare slabs gain in DFT. Band edges are those of the unstrained bulk crystals in HSE06, plus any spin–orbit shift from r²SCAN in VASP, lined up by the atoms' potentials in each slab's middle, and followed to the interface along any field there.", "check_against_measurements": {"summary": "The valence offsets were compared with published measurements on 103 pairs, whatever face was measured, and the conduction offsets on 40, many of them derived from measured gaps. They were 0.91 and 0.93 eV off (root mean square). Half of the valence offsets were within 0.38 eV, but 19 missed by over 1 eV, and the worst by 3.9 eV. Sorted afterwards, those with a face that is said to be made neutral by a partly filled plane, or with a warning of a field, did no better than predicting no change, and those with a gap of over 6 eV were about 1.2 eV off. The work and the dipole are unchecked. About a fifth of the library was added after this comparison: most of its magnets, ordered alloys and semimetals, every crystal of over 24 atoms, and those with Pr, Nd or a noble gas.", "properties": {"valence offset": {"bar": "missed, with a mean error in a change of 0.92 eV, against a bar of 0.35 and 1.76 for predicting no change", "least_change_taken_as_resolved": "0.95 eV"}, "conduction offset": {"bar": "missed, with a mean error in a change of 0.70 eV, against a bar of 0.35 and 1.42 for predicting no change", "least_change_taken_as_resolved": "0.95 eV"}}}, "known_limit": "Our DFT code often warns that a k-mesh, which is shifted off Γ, lacks the crystal's symmetry. For 107 bulk crystals with that warning, the HSE06 gaps were within 0.1 eV of VASP's. Its effect on the slabs is untested.", "warnings": ["Nothing tests how far the two crystals would react in time, or whether this interface could be grown. Other faces, endings or oxygen contents can give very different values."], "caution": "Some of these results are doubtful; see the notes after them.", "substrate": {"formula": "Al2O3", "space_group": "C2/m", "lattice_lengths_A": [11.754, 2.903, 5.61], "face": "(100)", "cells_in_the_ending": 1, "outer_planes_before_relaxing": "AlO₂, Al at 0.9 Å, O₂ at 2.0 Å", "on_the_relaxed_bare_face": "each element's outermost atom lies at a depth of 0.0 Å for O and 0.3 Å for Al", "hse06_gap_eV": 6.64, "r2scan_rvv10_gap_without_spin_orbit_coupling_eV": 5.57, "spin_orbit_coupling_included": false, "bare_ionisation_energy_eV": 7.94, "bare_electron_affinity_eV": 1.3}, "film": {"formula": "MgMoN2", "space_group": "P6_3/mmc", "lattice_lengths_A": [2.906, 2.906, 10.504], "face": "(10-12)", "cells_in_the_ending": 1, "outer_planes_before_relaxing": "N, MoN at 1.1 Å, Mg₂N at 1.4 Å, Mo at 1.7 Å", "on_the_relaxed_bare_face": "each element's outermost atom lies at a depth of 0.0 Å for N, 1.0 Å for Mo and 1.1 Å for Mg", "note": "The lattice lengths are the unstrained crystal's, and the bare levels the strained film's.", "hse06_gap_eV": 1.28, "r2scan_rvv10_gap_without_spin_orbit_coupling_eV": 0.87, "spin_orbit_coupling_included": true, "bare_ionisation_energy_eV": 4.65, "bare_electron_affinity_eV": 3.37}, "fit": "1 cell of MgMoN₂(10-12) on 2 of Al₂O₃(100), with [1-210] along [010], in 32.6 Å² and 160 atoms; the film is strained by −0.1% and −3.7% in the plane and +1.1% along its normal", "values": {"valence_offset_eV": 3.17, "conduction_offset_eV": -2.19, "work_of_separation_J_per_m2": 0.91, "shortest_distance_across_A": 1.95, "interface_dipole_eV": -0.12, "alignment": "straddling (type I), with the lower conduction edge in MgMoN₂ and the higher valence edge in MgMoN₂"}, "standard_errors": {}, "definitions": {"valence_offset_eV": "The film's valence edge less the substrate's.", "conduction_offset_eV": "The film's conduction edge less the substrate's.", "work_of_separation_J_per_m2": "The energy to part the interface into two relaxed slabs, with the film still strained.", "shortest_distance_across_A": "The shortest distance between an atom of the substrate and one of the film.", "interface_dipole_eV": "How far joining raises the film's levels against the substrate's, from where a common vacuum level puts them."}, "search": ["the learned potential PET-MAD, with D3's dispersion, relaxed 32 placings, and has a work of separation of 0.95 J/m² for this one", "Al₂O₃ ends, before relaxing and in one cell of its face, in AlO₂, Al at 0.9 Å, O₂ at 2.0 Å", "MgMoN₂ ends, before relaxing and in one cell of its face, in N, MoN at 1.1 Å, Mg₂N at 1.4 Å, Mo at 1.7 Å"], "other_endings": [], "bonding": "shortest distance across 1.95 Å (N–Al, the film's atom first); contacts within 1.17 times their covalent radii and 0.7 Å of both atoms' shortest: N–Al 3.1 per nm² at 1.95 Å, Mg–O 3.1 per nm² at 2.08 Å, Mo–O 3.1 per nm² at 2.17 Å", "structure": {"cell_A": [[2.903, 0.0, 0.0], [0.0, 11.219, 0.0], [0.0, 0.0, 60.48]], "symbols": "O O Al Al O O Al Al O O O O Al Al O O Al Al O O O O Al Al O O Al Al O O O O Al Al O O Al Al O O O O Al Al O O Al Al O O O O Al Al O O Al Al O O O O Al Al O O Al Al O O O O Al Al O O Al Al O O N Mo N Mg Mg N Mo N N Mo N Mg Mg N Mo N N Mo N Mg Mg N Mo N N Mo N Mg Mg N Mo N N Mo N Mg Mg N Mo N N Mo N Mg Mg N Mo N N Mo N Mg Mg N Mo N N Mo N Mg Mg N Mo N N Mo N Mg Mg N Mo N N Mo N Mg Mg N Mo N", "substrate_atoms": 80, "positions_from_the_learned_potential_A": [[1.45, 1.14, 7.61], [1.45, 4.31, 7.64], [0.0, 5.53, 7.87], [1.45, 2.72, 8.45], [0.0, 2.7, 9.46], [0.0, 5.56, 9.69], [1.45, 5.52, 10.65], [0.0, 2.8, 11.35], [1.45, 3.97, 11.44], [1.45, 1.45, 11.54], [0.0, 2.64, 13.29], [2.9, 0.11, 13.42], [1.45, 1.28, 13.46], [0.0, 4.16, 14.23], [1.45, 4.11, 15.21], [1.45, 1.41, 15.32], [0.0, 1.36, 16.3], [1.45, 4.23, 17.07], [0.0, 5.41, 17.11], [2.9, 2.88, 17.24], [1.45, 4.06, 18.99], [1.45, 1.53, 19.12], [0.0, 2.71, 19.16], [1.45, 5.59, 19.93], [0.0, 5.54, 20.91], [0.0, 2.83, 21.02], [1.45, 2.78, 22.0], [0.0, 0.05, 22.77], [1.45, 1.23, 22.81], [1.45, 4.31, 22.94], [0.0, 5.45, 24.73], [0.0, 2.95, 24.89], [1.45, 4.12, 24.98], [0.0, 1.39, 25.65], [1.45, 1.26, 26.64], [1.45, 4.13, 26.91], [0.0, 4.26, 27.96], [1.45, 1.21, 28.48], [0.0, 2.37, 28.59], [0.0, 11.17, 28.7], [1.45, 6.75, 7.61], [1.45, 9.92, 7.64], [0.0, 11.14, 7.87], [1.45, 8.33, 8.45], [0.0, 8.31, 9.46], [0.0, 11.17, 9.69], [1.45, 11.13, 10.65], [0.0, 8.41, 11.35], [1.45, 9.57, 11.44], [1.45, 7.06, 11.54], [0.0, 8.25, 13.29], [2.9, 5.72, 13.42], [1.45, 6.89, 13.46], [0.0, 9.77, 14.23], [1.45, 9.72, 15.21], [1.45, 7.02, 15.32], [0.0, 6.97, 16.3], [1.45, 9.84, 17.07], [0.0, 11.02, 17.11], [2.9, 8.49, 17.24], [1.45, 9.67, 18.99], [1.45, 7.14, 19.12], [0.0, 8.32, 19.16], [1.45, 11.2, 19.93], [0.0, 11.15, 20.91], [0.0, 8.44, 21.02], [1.45, 8.39, 22.0], [0.0, 5.66, 22.77], [1.45, 6.84, 22.81], [1.45, 9.92, 22.94], [0.0, 11.11, 24.7], [0.0, 8.62, 24.69], [1.45, 9.76, 24.81], [0.0, 7.06, 25.46], [1.45, 7.2, 26.38], [1.45, 9.82, 26.7], [0.0, 9.75, 27.67], [1.46, 7.12, 28.18], [0.0, 8.32, 28.67], [0.0, 6.05, 28.14], [1.45, 8.25, 52.87], [1.45, 9.68, 51.86], [0.0, 11.19, 51.87], [1.45, 1.49, 51.71], [0.0, 7.12, 51.78], [2.9, 3.04, 51.52], [1.46, 4.41, 51.07], [0.0, 8.98, 50.54], [1.45, 6.32, 50.3], [0.0, 10.85, 49.61], [1.45, 1.11, 49.47], [2.9, 2.56, 49.3], [1.45, 8.17, 49.29], [1.45, 4.07, 49.12], [2.9, 5.59, 48.92], [1.45, 10.05, 48.32], [2.9, 7.41, 47.93], [1.45, 0.66, 47.38], [2.9, 2.15, 47.18], [1.45, 3.64, 47.01], [2.9, 9.25, 47.01], [2.9, 5.13, 46.83], [1.45, 6.62, 46.63], [2.9, 11.09, 46.06], [1.45, 8.46, 45.66], [2.9, 1.71, 45.09], [1.45, 3.2, 44.89], [2.9, 4.69, 44.71], [1.45, 10.3, 44.71], [1.45, 6.18, 44.54], [2.9, 7.67, 44.33], [1.45, 0.92, 43.77], [2.9, 9.5, 43.36], [1.45, 2.76, 42.8], [2.9, 4.24, 42.59], [1.45, 5.74, 42.42], [2.9, 0.13, 42.42], [2.9, 7.23, 42.24], [1.45, 8.72, 42.04], [2.9, 1.97, 41.48], [1.45, 10.55, 41.07], [2.9, 3.81, 40.5], [1.45, 5.29, 40.3], [2.9, 6.79, 40.12], [1.45, 1.18, 40.12], [1.45, 8.28, 39.95], [2.9, 9.76, 39.75], [1.45, 3.02, 39.18], [2.9, 0.38, 38.77], [1.45, 4.85, 38.21], [2.9, 6.34, 38.01], [1.45, 7.83, 37.83], [2.9, 2.22, 37.83], [2.9, 9.32, 37.66], [1.45, 10.81, 37.45], [2.9, 4.06, 36.89], [1.45, 1.43, 36.48], [2.9, 5.9, 35.92], [1.45, 7.39, 35.71], [2.9, 8.88, 35.54], [1.45, 3.27, 35.54], [1.45, 10.36, 35.37], [2.9, 0.63, 35.16], [1.45, 5.11, 34.61], [2.9, 2.46, 34.21], [1.45, 6.95, 33.63], [2.9, 8.44, 33.42], [1.45, 9.94, 33.23], [2.9, 4.34, 33.27], [2.9, 0.18, 33.08], [1.45, 1.64, 32.91], [2.9, 6.2, 32.31], [1.45, 3.5, 32.0], [0.0, 8.07, 31.42], [1.45, 9.45, 31.12], [2.9, 10.94, 30.74], [1.45, 5.44, 30.9], [1.45, 1.29, 30.72], [0.0, 2.8, 30.7], [0.0, 4.43, 29.87]], "relaxed_positions_A": [[1.45, 1.14, 7.61], [1.45, 4.31, 7.64], [0.0, 5.53, 7.87], [1.45, 2.72, 8.45], [0.0, 2.7, 9.46], [0.0, 5.56, 9.69], [1.45, 5.52, 10.65], [0.0, 2.8, 11.35], [1.45, 3.97, 11.44], [1.45, 1.45, 11.54], [0.0, 2.64, 13.29], [2.9, 0.11, 13.42], [1.45, 1.28, 13.46], [0.0, 4.16, 14.23], [1.45, 4.11, 15.21], [1.45, 1.41, 15.32], [0.0, 1.36, 16.3], [1.45, 4.23, 17.07], [0.0, 5.41, 17.11], [2.9, 2.88, 17.24], [1.45, 4.06, 18.99], [1.45, 1.53, 19.12], [0.0, 2.71, 19.16], [1.45, 5.59, 19.93], [0.0, 5.54, 20.91], [0.0, 2.83, 21.02], [1.45, 2.78, 22.0], [0.0, 0.05, 22.77], [1.45, 1.23, 22.81], [1.45, 4.31, 22.94], [0.0, 5.46, 24.73], [0.0, 2.96, 24.89], [1.45, 4.13, 24.99], [0.0, 1.39, 25.65], [1.45, 1.27, 26.63], [1.45, 4.14, 26.93], [0.0, 4.26, 27.98], [1.45, 1.21, 28.46], [0.0, 2.38, 28.61], [-0.0, 11.19, 28.68], [1.45, 6.75, 7.61], [1.45, 9.92, 7.64], [0.0, 11.14, 7.87], [1.45, 8.33, 8.45], [0.0, 8.31, 9.46], [0.0, 11.17, 9.69], [1.45, 11.13, 10.65], [0.0, 8.41, 11.35], [1.45, 9.57, 11.44], [1.45, 7.06, 11.54], [0.0, 8.25, 13.29], [2.9, 5.72, 13.42], [1.45, 6.89, 13.46], [0.0, 9.77, 14.23], [1.45, 9.72, 15.21], [1.45, 7.02, 15.32], [0.0, 6.97, 16.3], [1.45, 9.84, 17.07], [0.0, 11.02, 17.11], [2.9, 8.49, 17.24], [1.45, 9.67, 18.99], [1.45, 7.14, 19.12], [0.0, 8.32, 19.16], [1.45, 11.2, 19.93], [0.0, 11.15, 20.91], [0.0, 8.44, 21.02], [1.45, 8.39, 22.0], [0.0, 5.66, 22.77], [1.45, 6.84, 22.81], [1.45, 9.92, 22.94], [0.0, 11.11, 24.69], [0.0, 8.61, 24.7], [1.45, 9.75, 24.81], [0.0, 7.06, 25.49], [1.45, 7.17, 26.41], [1.45, 9.84, 26.68], [0.0, 9.77, 27.64], [1.45, 7.14, 28.22], [0.0, 8.34, 28.62], [0.0, 6.05, 28.22], [1.45, 8.23, 52.93], [1.45, 9.67, 51.92], [0.0, 11.17, 51.93], [1.45, 1.47, 51.77], [0.0, 7.11, 51.84], [2.9, 3.03, 51.58], [1.46, 4.39, 51.13], [0.0, 8.96, 50.6], [1.45, 6.31, 50.36], [0.0, 10.84, 49.67], [1.45, 1.09, 49.53], [2.9, 2.54, 49.36], [1.45, 8.15, 49.35], [1.45, 4.06, 49.18], [2.9, 5.57, 48.98], [1.45, 10.03, 48.38], [2.9, 7.4, 47.99], [1.45, 0.65, 47.44], [2.9, 2.13, 47.24], [1.45, 3.63, 47.07], [2.9, 9.24, 47.07], [2.9, 5.12, 46.89], [1.45, 6.6, 46.69], [2.9, 11.08, 46.12], [1.45, 8.44, 45.72], [2.9, 1.69, 45.15], [1.45, 3.18, 44.95], [2.9, 4.67, 44.77], [1.45, 10.28, 44.77], [1.45, 6.16, 44.6], [2.9, 7.65, 44.39], [1.45, 0.9, 43.83], [2.9, 9.49, 43.42], [1.45, 2.74, 42.86], [2.9, 4.23, 42.65], [1.45, 5.72, 42.48], [2.9, 0.11, 42.48], [2.9, 7.21, 42.3], [1.45, 8.7, 42.1], [2.9, 1.95, 41.54], [1.45, 10.54, 41.13], [2.9, 3.79, 40.56], [1.45, 5.27, 40.36], [2.9, 6.77, 40.18], [1.45, 1.16, 40.18], [1.45, 8.26, 40.01], [2.9, 9.75, 39.81], [1.45, 3.0, 39.24], [2.9, 0.36, 38.83], [1.45, 4.84, 38.27], [2.9, 6.32, 38.07], [1.45, 7.82, 37.89], [2.9, 2.21, 37.89], [2.9, 9.31, 37.72], [1.45, 10.79, 37.51], [2.9, 4.05, 36.95], [1.45, 1.41, 36.54], [2.9, 5.88, 35.98], [1.45, 7.37, 35.77], [2.9, 8.86, 35.6], [1.45, 3.25, 35.6], [1.45, 10.35, 35.43], [2.9, 0.61, 35.22], [1.45, 5.09, 34.67], [2.9, 2.45, 34.26], [1.45, 6.93, 33.68], [2.9, 8.43, 33.47], [1.45, 9.93, 33.26], [2.9, 4.33, 33.32], [2.9, 0.17, 33.14], [1.45, 1.63, 32.95], [2.9, 6.17, 32.36], [1.45, 3.5, 32.04], [-0.0, 8.06, 31.47], [1.45, 9.45, 31.15], [2.9, 10.91, 30.75], [1.45, 5.45, 30.95], [1.45, 1.29, 30.75], [-0.0, 2.78, 30.74], [-0.01, 4.41, 29.93]], "largest_force_eV_per_A": 0.024}, "notes_on_the_results": {"warnings": ["Alone, the slab of MgMoN₂ has states deep in its gap, as a face that isn't fully reconstructed does. Its bare levels, the dipole and the work may therefore be far from a real surface's, and so may the line-up where the crystals hardly bond.", "The joined cell has next to no gap in r²SCAN, so the offsets depend on how the states there are filled."]}, "run_times": ["structure search with the learned potential PET-MAD and D3 (160 atoms): 425 s on 16 vCPUs (AMD EPYC).", "r²SCAN+rVV10 potentials and edges of a bulk crystal in our DFT code, 2 runs (8 to 10 atoms): 4 to 5 s each on 16 vCPUs (AMD EPYC, Intel Xeon).", "HSE06 band edges of a bulk crystal in our DFT code, 2 runs (8 to 10 atoms): 5 to 27 s each on 16 vCPUs (AMD EPYC, Intel Xeon).", "r²SCAN+rVV10 relaxation of a slab in our DFT code, 3 runs (80 to 160 atoms): 62 to 466 s each on 16 vCPUs (Intel Xeon).", "r²SCAN+rVV10 single point of a slab in our DFT code, 3 runs (80 to 160 atoms): 39 to 292 s each on 16 vCPUs (Intel Xeon)."]}